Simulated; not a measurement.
{"series": "Adsorption of HfCl4 on AlN(0001)", "what_changes": "how the surface is ended", "about": "These values are gathered from the members' own records, and the series may have further members that aren't given here. A pair of members is compared in the methods that have both. The methods disagree on it if two put it in opposite orders, each by more than any stated margin, and it's otherwise too close to tell if one is within that margin. Signs are counted likewise. A percentage is null where the mean size is within the margin. Agreement between methods doesn't show that they're right.", "quantities": [{"quantity": "adsorption energy, in eV", "methods_and_checks": ["Plane-wave PAW DFT, with one adsorbate in a periodic slab's cell. A learned potential proposed the poses, r²SCAN+rVV10 relaxed the best, and the other functionals took its lowest structure, which they relaxed again on metals and left as it was elsewhere, so another form may be lower in them. Each value is for the lowest structure found in which the adsorbate stays whole, counted from the clean slab and the free adsorbate, and is negative for binding. A member that reacted in every start, or in effect in its lowest structure, is missing. Reactions weren't searched for and no barrier was calculated, so a member with no remark on a lower product may be only metastable too. Members can also differ in their cell, as each one's coverage shows, and unlike surfaces in their slab's thickness and in how fully they're ended."], "members": [{"member": "AlN(0001), with three F for every four top Al atoms", "note": "1.0 per nm²; Hf bonded to the surface's F at 2.12 Å, with 5 Al–F bonds of the slab opened; its class is unchecked against measurements", "r²SCAN+rVV10": -3.41, "rev-vdW-DF2": -2.8, "RPBE-D3": -2.74, "HSE06-D3": -3.6, "ωB97M-V": -3.35}, {"member": "AlN(0001), with NH₂ on three in four of the top Al atoms and NH₃ on the rest", "note": "1.0 per nm²; Hf bonded to the surface's N at 2.29 Å, hydrogen-bonded; its class is unchecked against measurements", "r²SCAN+rVV10": -1.65, "rev-vdW-DF2": -1.3, "RPBE-D3": -1.36, "HSE06-D3": -1.94, "ωB97M-V": -1.86}, {"member": "AlN(0001), with OH on three in four of the top Al atoms and H₂O on the rest", "note": "1.0 per nm²; Hf bonded to the surface's O at 2.17 Å, hydrogen-bonded, with 1 O–H bond of the slab opened; counted from a metastable form of the clean slab; the search also met a lower product of a reaction, at -2.51 eV in r²SCAN+rVV10; its class is unchecked against measurements", "r²SCAN+rVV10": -2.22, "rev-vdW-DF2": -1.85, "RPBE-D3": -1.49, "HSE06-D3": -2.4, "ωB97M-V": -2.33}], "agreement": {"margin": 0.05, "all methods": {"on_each_member's_sign": {"agree": 3, "disagree": 0}, "on_each_pair's_order": {"agree": 3, "disagree": 0}}, "rev-vdW-DF2 against r²SCAN+rVV10": {"on_each_member's_sign": {"agree": 3, "disagree": 0}, "on_each_pair's_order": {"agree": 3, "disagree": 0}, "mean_difference": 0.443, "mean_absolute_difference_as_percent_of_the_mean_size": 18.3, "mean_absolute_difference_in_changes_between_members_as_percent_of_their_mean_size": 14.8}, "RPBE-D3 against r²SCAN+rVV10": {"on_each_member's_sign": {"agree": 3, "disagree": 0}, "on_each_pair's_order": {"agree": 3, "disagree": 0}, "mean_difference": 0.563, "mean_absolute_difference_as_percent_of_the_mean_size": 23.2, "mean_absolute_difference_in_changes_between_members_as_percent_of_their_mean_size": 25.0}, "HSE06-D3 against r²SCAN+rVV10": {"on_each_member's_sign": {"agree": 3, "disagree": 0}, "on_each_pair's_order": {"agree": 3, "disagree": 0}, "mean_difference": -0.22, "mean_absolute_difference_as_percent_of_the_mean_size": 9.1, "mean_absolute_difference_in_changes_between_members_as_percent_of_their_mean_size": 6.3}, "ωB97M-V against r²SCAN+rVV10": {"on_each_member's_sign": {"agree": 3, "disagree": 0}, "on_each_pair's_order": {"agree": 3, "disagree": 0}, "mean_difference": -0.0867, "mean_absolute_difference_as_percent_of_the_mean_size": 5.2, "mean_absolute_difference_in_changes_between_members_as_percent_of_their_mean_size": 15.3}}}]}